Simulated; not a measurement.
{"series": "The size of Sn on a site of Zn in crystals with a gap, at the charge +1", "what_changes": "the host", "about": "These values are gathered from the members' own records, and the series may have further members that aren't given here. A pair of members is compared in the methods that have both. The methods disagree on it if two put it in opposite orders, each by more than any stated margin, and it's otherwise too close to tell if one is within that margin. Signs are counted likewise. A percentage is null where the mean size is within the margin. Agreement between methods doesn't show that they're right.", "quantities": [{"quantity": "the relaxation volume with the Fermi level tied to the conduction band's edge, in Å³", "methods_and_checks": ["Plane-wave PAW DFT, from supercells' stresses, with each method on its own lattice. Against measurements, and as a share of their mean size, HSE06 missed the volumes of 12 dopants in Si, Ge, GaAs and diamond by 20% on average, the pressure shifts of 16 levels in Si, Ge, GaAs and InP by 19%, and the traceless dipoles of 6 defects in Si and diamond by 26%, with every clear sign right. Most of those levels' shifts are largely the band's own. No other host was checked, and so no oxide or nitride."], "members": [{"member": "wurtzite ZnO", "HSE06": 15.6, "DD-r²SCAN": 14.9, "HSEsol": 14.7}, {"member": "zinc-blende ZnS", "HSE06": 29.0, "DD-r²SCAN": 28.7, "r²SCAN": 28.9}, {"member": "zinc-blende ZnSe", "HSE06": 32.7, "DD-r²SCAN": 32.3, "r²SCAN": 32.3}, {"member": "zinc-blende ZnTe", "HSE06": 43.0, "DD-r²SCAN": 42.6, "r²SCAN": 42.5}], "agreement": {"margin": 0.7, "all methods": {"on_each_member's_sign": {"agree": 4, "disagree": 0}, "on_each_pair's_order": {"agree": 6, "disagree": 0}}, "DD-r²SCAN against HSE06": {"on_each_member's_sign": {"agree": 4, "disagree": 0}, "on_each_pair's_order": {"agree": 6, "disagree": 0}, "mean_difference": -0.45, "mean_absolute_difference_as_percent_of_the_mean_size": 1.5, "mean_absolute_difference_in_changes_between_members_as_percent_of_their_mean_size": 1.4}, "r²SCAN against HSE06": {"on_each_member's_sign": {"agree": 3, "disagree": 0}, "on_each_pair's_order": {"agree": 3, "disagree": 0}, "mean_difference": -0.333, "mean_absolute_difference_as_percent_of_the_mean_size": 1.0, "mean_absolute_difference_in_changes_between_members_as_percent_of_their_mean_size": 2.9}}}]}